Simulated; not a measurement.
{"subject": "Diffusion of the Al interstitial along the coincidence interface of Al3Sc(111) with Ti-terminated TiN(111)", "series": ["Interstitials diffusing along the coincidence interface of Al3Sc(111) with Ti-terminated TiN(111), in which the moving element changes", "Diffusion of the Al interstitial along interfaces of Al3Sc (L12), in which the liner or cap changes"], "method": "Plane-wave PAW r²SCAN, at a cutoff of 510 eV, with no spin–orbit coupling, zero-point energy, tunnelling or entropy. The periodic cell has 156 sites and one defect, 10.0 Å from its images. Its size is fixed, as are the atoms at its second interface, 14.3 Å away through the Al3Sc and 9.7 Å on the other side. The perfect crystal's cell has 108 sites, and meshes that are about as dense. A learned potential proposed the defect's forms and the hops between them, some of several atoms at once, from 4.5 Å into the Al3Sc, where heights are negative, to 1.0 Å beyond the interface. An optimiser of ours then relaxed on r²SCAN's forces the forms that might be lowest, and the forms and saddles of the lowest routes, aiming at 0.03 eV/Å, on 4 k-points and with a Gaussian smearing of 0.25 eV. Those runs had no spin. Hops in which atoms pass from site to site in a ring round the cell, or that take an antisite about half its width from the rest of the defect, were left out. Each relaxed hop was traced from end to end, in steps that move no atom by more than about 1 Å, so a short one may have no points but its ends and its top. No frequencies were calculated. Each energy is a single point on 28 k-points, with a search for lower electronic states, extrapolated from a smearing of 0.15 eV. There the program solves a few k-points and interpolates to the rest, and the search's trials take a coarser mesh. The other methods are such single points on r²SCAN's deciding structures, on 28 k-points, scaled to their own volume of Al3Sc: PBEsol (480 eV, lengths × 0.9961) and RPBE (480 eV, lengths × 1.0128). Lengths, charges and moments are r²SCAN's. A route is a chain of hops that carries the defect on without end, at least partly along the named direction, and its migration barrier is its highest point over that defect's lowest form. Forms with Al on the other element's site, beside an extra atom of that, were sought too, and a barrier counts from one if it's lowest. Hops to them weren't sought systematically, though any that turned up count, and that atom wasn't followed away. The clean interface has the crystal's composition, and a strongly bound defect may mean that a real one doesn't. Each migration barrier counts from the lowest state in its own cell, so where the interface binds the mover it can have a higher one than the crystal and still carry more.", "known_errors": "In random cases without a gap, a second search, twice as hard and on another potential, changed the easiest direction's value by 0.03 eV on average (2% of the mean value), and by over 0.1 eV in 4 of 32, and the other direction's by 0.02 eV on average (1% of the mean value), and by over 0.1 eV in 3 of 32. In tests, mostly of metals' grain boundaries, a new search in a cell of about twice the area changed the easiest direction's value by 0.15 eV on average (8% of the mean value), and by over 0.1 eV in 7 of 12, and the other direction's by 0.13 eV on average (6% of the mean value), and by over 0.1 eV in 3 of 11. One ordered boundary or interface at 0 K isn't a real one, which is more disordered and has many routes.", "lab_check": "This sort missed its lab check, of activation energies along wires' interfaces. Differences between liners or caps were off by 0.39 eV, or 128% of their measured size. Real liners and caps are often amorphous, and ours are crystals.", "clean_interface": {"method": "r²SCAN", "surface_cells_of_wire_and_partner": [1, 4], "angle_between_their_shortest_lattice_vectors_deg": 0.0, "wire_strain_percent": 0, "partner_principal_strains_percent": [-3.4, -3.4], "wire_thickness_A": 14.3, "partner_thickness_A": 9.7, "wire_atoms_in_a_full_layer": 12, "wire_atoms_added_at_the_interface": 0, "wires_outer_layers": [{"atoms": 12, "spacing_from_the_partners_first_layer_A": 2.33}], "pairs_across_the_interface": {"Al-N": {"shortest_A": 3.82}, "Al-Ti": {"shortest_A": 2.82, "within_3.37_A": {"pairs_per_nm2": 31.1, "mean_A": 2.82}}, "Sc-N": {"shortest_A": 4.02}, "Sc-Ti": {"shortest_A": 3.0, "within_3.96_A": {"pairs_per_nm2": 10.4, "mean_A": 3.0}}}, "work_of_separation_J_m2": 3.97, "work_of_parting_one_layer_within_the_wire_J_m2": 2.72, "found_by": "learned potentials' searches over translations and the number of the wire's formula units, with the lowest forms relaxed in r²SCAN. The orientation and termination were chosen, and the interface was kept sharp."}, "in_the_perfect_crystal": [{"defect": "the Al interstitial", "searched": {"PET-MAD": {"starts": 114, "forms": 3, "paths": 89}, "r²SCAN": {"forms": 3, "paths": 1, "further_tops_looked_at": 4}}, "forms": [{"form": "A", "atoms_between_sites": ["Al"], "Al_atom_farthest_off_a_site": {"neighbours_A": {"Al": [2.51, 2.53, 2.53, 2.53, 2.53, 2.53]}, "next_atom_beyond_those_A": 3.45, "Voronoi_volume_A3": 15.5, "from_the_nearest_Al_site_A": 2.01}, "host_atoms_well_off_their_sites": 1, "over_the_lowest_form_eV": {"r²SCAN": 0.0}}, {"form": "B", "atoms_between_sites": ["Al", "Al"], "Al_atom_farthest_off_a_site": {"neighbours_A": {"Al": [2.42, 2.52, 2.52, 2.52, 2.52, 2.87], "Sc": [3.02, 3.02, 3.02, 3.02]}, "next_atom_beyond_those_A": 4.1, "Voronoi_volume_A3": 14.9, "from_the_nearest_Al_site_A": 1.23}, "host_atoms_well_off_their_sites": 2, "over_the_lowest_form_eV": {"r²SCAN": 0.07}}, {"form": "C", "atoms_between_sites": ["Al", "Al"], "Al_atom_farthest_off_a_site": {"neighbours_A": {"Al": [2.18, 2.55, 2.56, 2.65, 2.65], "Sc": [2.35]}, "next_atom_beyond_those_A": 2.87, "Voronoi_volume_A3": 14.4, "from_the_nearest_Al_site_A": 1.09, "Bader_charge_e": -0.71}, "host_atoms_well_off_their_sites": 2, "over_the_lowest_form_eV": {"r²SCAN": 2.85}}], "main_hops": [{"hop": 1, "between_forms": ["B", "A"], "atoms_that_move_A": [["Al", 0.82]], "Al_at_the_top": {"neighbours_A": {"Al": [2.42, 2.52, 2.52, 2.52, 2.52, 2.87], "Sc": [3.02, 3.02, 3.02, 3.02]}, "next_atom_beyond_those_A": 4.1, "Voronoi_volume_A3": 14.9}, "top": "Its higher end, as no barrier was found between the two.", "top_over_its_two_ends_eV": {"r²SCAN": [0.0, 0.07]}, "top_over_the_lowest_form_eV": {"r²SCAN": 0.07}}], "lowest_route_in_any_direction": {"hops_in_a_repeat": 2, "repeat_A": 4.09, "highest_hop": 1, "migration_barrier_eV": {"r²SCAN": 0.07, "PBEsol": 0.04, "RPBE": 0.05}}}], "at_the_interface": [{"defect": "the Al interstitial", "searched": {"PET-MAD": {"starts": 153, "forms": 4, "paths": 24}, "r²SCAN": {"forms": 4, "paths": 2}}, "forms": [{"form": "A", "atoms_between_sites": ["Al"], "Al_atom_farthest_off_a_site": {"height_A": -4.49, "neighbours_A": {"Al": [2.52, 2.52, 2.52, 2.58, 2.58, 2.58]}, "next_atom_beyond_those_A": 3.06, "Voronoi_volume_A3": 15.5, "from_the_nearest_Al_site_A": 1.92}, "host_atoms_well_off_their_sites": 1, "over_the_lowest_form_eV": {"r²SCAN": 0.0}}, {"form": "B", "atoms_between_sites": ["Al", "Al", "Al", "Al"], "Al_atom_farthest_off_a_site": {"height_A": -2.89, "neighbours_A": {"Al": [2.48, 2.48, 2.48, 2.58, 2.58, 2.58]}, "next_atom_beyond_those_A": 3.0, "Voronoi_volume_A3": 15.2, "from_the_nearest_Al_site_A": 1.79}, "host_atoms_well_off_their_sites": 1, "over_the_lowest_form_eV": {"r²SCAN": 0.02}}, {"form": "C", "antisites": ["Al on Sc"], "atoms_between_sites": ["Sc"], "Al_atom_farthest_off_a_site": {"height_A": -1.25, "neighbours_A": {"Al": [2.84, 2.85, 2.85, 2.93, 2.93, 2.93, 2.93, 2.93, 2.93], "Ti": [2.95, 2.95, 2.95], "Sc": [3.32]}, "next_atom_beyond_those_A": 3.98, "Voronoi_volume_A3": 17.6, "from_the_nearest_Al_site_A": 2.88}, "host_atoms_well_off_their_sites": 2, "over_the_lowest_form_eV": {"r²SCAN": 1.92}}, {"form": "D", "atoms_between_sites": ["Al", "Al"], "Al_atom_farthest_off_a_site": {"height_A": -4.89, "neighbours_A": {"Al": [2.24, 2.46, 2.46, 2.75, 2.78, 2.8], "Sc": [2.39, 2.72]}, "next_atom_beyond_those_A": 3.59, "Voronoi_volume_A3": 14.0, "from_the_nearest_Al_site_A": 1.4}, "host_atoms_well_off_their_sites": 1, "over_the_lowest_form_eV": {"r²SCAN": 3.2}}], "main_hops": [{"hop": 1, "between_forms": ["A", "A"], "atoms_that_move_A": [["Al", 2.0], ["Al", 1.81], ["Al", 1.8]], "Al_at_the_top": {"height_A": -2.97, "neighbours_A": {"Al": [2.45, 2.51, 2.51, 2.53, 2.53, 2.91], "Sc": [2.97, 2.99, 2.99, 3.02]}, "next_atom_beyond_those_A": 4.01, "Voronoi_volume_A3": 14.9}, "top_over_its_two_ends_eV": {"r²SCAN": [0.11, 0.11]}, "top_over_the_lowest_form_eV": {"r²SCAN": 0.11}}], "lowest_route_along_[10-1]": {"hops_in_a_repeat": 1, "repeat_A": {"[10-1]": 5.78, "[-12-1]": 0.0}, "highest_hop": 1, "migration_barrier_eV": {"r²SCAN": 0.11, "PBEsol": 0.07, "RPBE": 0.08}}, "lowest_route_along_[-12-1]": {"hops_in_a_repeat": 1, "repeat_A": {"[10-1]": 2.89, "[-12-1]": 5.0}, "highest_hop": 1, "migration_barrier_eV": {"r²SCAN": 0.11, "PBEsol": 0.07, "RPBE": 0.08}}}], "result": {"in the perfect crystal": {"migration_barrier_eV": {"r²SCAN": 0.07, "PBEsol": 0.04, "RPBE": 0.05}}, "along [10-1]": {"migration_barrier_eV": {"r²SCAN": 0.11, "PBEsol": 0.07, "RPBE": 0.08}}, "along [-12-1]": {"migration_barrier_eV": {"r²SCAN": 0.11, "PBEsol": 0.07, "RPBE": 0.08}}, "segregation_energy_eV_negative_if_bound": {"r²SCAN": -0.61, "PBEsol": -0.62, "RPBE": -0.58}, "easiest_top_over_the_lowest_state_in_the_perfect_crystal_eV": {"r²SCAN": -0.5, "PBEsol": -0.54, "RPBE": -0.49}, "easiest_direction_less_the_perfect_crystal_eV": {"r²SCAN": 0.03, "PBEsol": 0.04, "RPBE": 0.03}, "agreement": "In r²SCAN, PBEsol and RPBE the difference is within 0.05 eV of zero.", "with_the_segregation_energy_counted": {"about": "That difference plus the segregation energy is the change in the activation energy of the flux that this defect carries, while it's dilute and in equilibrium with the perfect crystal. A strongly bound one soon fills its sites, and then gains less. Another defect may carry more.", "easiest_direction_less_the_perfect_crystal_eV": {"r²SCAN": -0.58, "PBEsol": -0.58, "RPBE": -0.55}, "agreement": "The methods agree on the sign. In r²SCAN, PBEsol and RPBE that flux has a lower activation energy along the interface. They span 0.03 eV, or 5% of the largest."}, "log10_rates": {"about": "The common logarithm of (kT/h) exp(−E/kT), per second, with that migration barrier as E. The prefactor is assumed, and entropies and correlation are left out, so it may be off by a few powers of ten. It's for a defect that is already there.", "at_100_C": {"easiest direction": {"r²SCAN": 11.4, "PBEsol": 11.9, "RPBE": 11.8, "spread": 0.5}, "perfect crystal": {"r²SCAN": 11.9, "PBEsol": 12.4, "RPBE": 12.2, "spread": 0.5}}, "at_400_C": {"easiest direction": {"r²SCAN": 12.3, "PBEsol": 12.6, "RPBE": 12.5, "spread": 0.3}, "perfect crystal": {"r²SCAN": 12.6, "PBEsol": 12.8, "RPBE": 12.8, "spread": 0.2}}}}, "structures": {"of": "the Al interstitial, at the interface, relaxed in r²SCAN", "cell_A": [[8.6688, 5.0049, 0.0], [-8.6688, 5.0049, 0.0], [0.0, 0.0, 23.9776]], "interface_at_z_A": 11.99, "symbols": "Sc N N N N Ti Ti Ti Ti Sc N N N N Ti Ti Ti Ti Sc N N N N Ti Ti Ti Ti Al Al Al Al Al Al Al Al Al Sc Sc Sc Sc Sc Ti Ti Ti Ti N N N N Ti Ti Ti Ti N N N N Ti Ti Ti Ti Sc Sc Sc Sc Sc Ti Ti Ti Ti N N N N Ti Ti Ti Ti N N N N Ti Ti Ti Ti Sc Sc Sc Sc Sc Ti Ti Ti Ti N N N N Ti Ti Ti Ti N N N N Ti Ti Ti Ti Al Al Al Al Al Al Al Al Al Al Al Al Al Al Al Al Al Al Al Al Al Al Al Al Al Al Al Al Al Al Al Al Al Al Al Al Al Al Al Al Al Al Al Al Al Al", "lowest_form_A": [[1.44, 4.17, 23.0], [1.44, 0.84, 19.34], [2.9, 3.34, 19.35], [4.33, 0.85, 19.35], [-0.01, 3.34, 19.35], [0.01, 0.01, 20.51], [1.44, 2.5, 20.51], [2.88, 0.01, 20.51], [-1.45, 2.51, 20.58], [-1.45, 9.18, 23.0], [-1.45, 5.84, 19.34], [0.01, 8.34, 19.35], [1.44, 5.85, 19.35], [-2.9, 8.34, 19.35], [-2.88, 5.01, 20.51], [-1.45, 7.5, 20.51], [-0.01, 5.01, 20.51], [-4.34, 7.51, 20.58], [4.33, 9.18, 23.0], [4.33, 5.84, 19.34], [5.79, 8.34, 19.35], [7.22, 5.85, 19.35], [2.88, 8.34, 19.35], [2.9, 5.01, 20.51], [4.33, 7.5, 20.51], [5.77, 5.01, 20.51], [1.44, 7.51, 20.58], [0.05, 1.64, 22.81], [-1.45, 4.23, 22.81], [2.84, 1.64, 22.81], [-2.84, 6.65, 22.81], [-4.34, 9.23, 22.81], [-0.05, 6.65, 22.81], [2.94, 6.65, 22.81], [1.44, 9.23, 22.81], [5.73, 6.65, 22.81], [-1.45, 2.5, 1.26], [1.44, 0.84, 3.6], [1.4, 4.2, 6.06], [-1.45, 2.64, 8.38], [1.44, 0.84, 10.7], [2.89, -0.0, 13.18], [-1.45, 2.5, 13.14], [5.78, 0.0, 13.19], [1.45, 2.51, 13.18], [1.44, 4.18, 14.35], [-0.0, 1.68, 14.35], [-1.45, 4.16, 14.35], [2.89, 1.67, 14.35], [0.0, 3.34, 15.58], [4.34, 0.84, 15.58], [2.88, 3.34, 15.58], [1.44, 0.84, 15.57], [1.44, 2.51, 16.85], [-0.0, 0.0, 16.85], [-1.45, 2.5, 16.85], [2.89, 0.0, 16.85], [0.0, 1.67, 18.12], [1.44, 4.18, 18.13], [2.89, 1.67, 18.12], [-1.45, 4.18, 18.12], [-4.34, 7.52, 1.25], [-1.45, 5.84, 3.61], [-1.45, 9.13, 6.06], [-4.23, 7.45, 8.38], [-1.45, 5.85, 10.56], [-0.0, 5.01, 13.19], [-4.34, 7.52, 13.14], [2.88, 5.0, 13.18], [-1.44, 7.51, 13.19], [-1.45, 9.18, 14.35], [-2.9, 6.68, 14.35], [-4.33, 9.17, 14.35], [0.01, 6.68, 14.35], [-2.89, 8.35, 15.58], [1.44, 5.84, 15.58], [-0.0, 8.35, 15.58], [-1.45, 5.84, 15.57], [-1.45, 7.51, 16.85], [-2.89, 5.01, 16.85], [-4.34, 7.51, 16.85], [-0.0, 5.01, 16.85], [-2.89, 6.68, 18.12], [-1.45, 9.18, 18.13], [-0.0, 6.68, 18.12], [-4.34, 9.18, 18.12], [1.45, 7.52, 1.25], [4.33, 5.84, 3.6], [4.38, 9.21, 6.06], [1.33, 7.45, 8.38], [4.33, 5.84, 10.7], [5.78, 5.01, 13.18], [1.45, 7.52, 13.14], [8.66, 5.01, 13.18], [4.33, 7.52, 13.18], [4.34, 9.18, 14.35], [2.88, 6.68, 14.35], [1.44, 9.17, 14.35], [5.78, 6.68, 14.35], [2.89, 8.35, 15.58], [7.22, 5.84, 15.58], [5.78, 8.35, 15.58], [4.33, 5.84, 15.57], [4.33, 7.51, 16.85], [2.89, 5.01, 16.85], [1.44, 7.51, 16.85], [5.78, 5.01, 16.85], [2.89, 6.68, 18.12], [4.33, 9.18, 18.13], [5.78, 6.68, 18.12], [1.44, 9.18, 18.12], [2.87, 0.02, 1.27], [1.45, 2.48, 1.27], [0.02, 0.02, 1.27], [2.9, 3.34, 3.66], [4.31, 0.82, 3.59], [0.03, 3.33, 3.59], [0.0, 1.64, 5.99], [-1.45, 3.93, 5.77], [2.86, 1.69, 5.99], [0.44, 4.76, 8.76], [1.54, 2.43, 8.34], [3.0, 4.97, 8.35], [2.84, 3.37, 10.86], [4.32, 0.81, 10.96], [0.03, 3.34, 10.96], [-0.03, 5.03, 1.27], [-1.45, 7.48, 1.27], [-2.86, 5.03, 1.27], [-0.01, 8.38, 3.59], [1.46, 5.82, 3.59], [-2.88, 8.38, 3.59], [-3.11, 6.8, 5.77], [-4.36, 9.2, 5.99], [0.21, 6.8, 5.77], [-2.91, 10.14, 8.35], [-1.45, 8.03, 8.75], [0.02, 10.13, 8.35], [-0.02, 8.38, 10.96], [1.46, 5.82, 10.96], [-2.87, 8.38, 10.96], [5.76, 5.02, 1.27], [4.33, 7.49, 1.27], [2.91, 5.02, 1.27], [5.75, 8.34, 3.59], [7.22, 5.86, 3.66], [2.88, 8.34, 3.66], [2.92, 6.69, 5.99], [1.47, 9.2, 5.99], [5.77, 6.64, 5.99], [2.78, 9.97, 8.34], [4.24, 7.44, 8.35], [5.33, 9.76, 8.75], [5.74, 8.35, 10.96], [7.22, 5.79, 10.86], [2.94, 8.38, 10.86], [-1.45, 5.84, 7.5]], "top_of_the_easiest_route_A": [[1.44, 4.17, 23.0], [1.44, 0.84, 19.34], [2.9, 3.34, 19.35], [4.33, 0.85, 19.35], [-0.01, 3.34, 19.35], [0.01, 0.01, 20.51], [1.44, 2.5, 20.51], [2.88, 0.01, 20.51], [-1.45, 2.51, 20.58], [-1.45, 9.18, 23.0], [-1.45, 5.84, 19.34], [0.01, 8.34, 19.35], [1.44, 5.85, 19.35], [-2.9, 8.34, 19.35], [-2.88, 5.01, 20.51], [-1.45, 7.5, 20.51], [-0.01, 5.01, 20.51], [-4.34, 7.51, 20.58], [4.33, 9.18, 23.0], [4.33, 5.84, 19.34], [5.79, 8.34, 19.35], [7.22, 5.85, 19.35], [2.88, 8.34, 19.35], [2.9, 5.01, 20.51], [4.33, 7.5, 20.51], [5.77, 5.01, 20.51], [1.44, 7.51, 20.58], [0.05, 1.64, 22.81], [-1.45, 4.23, 22.81], [2.84, 1.64, 22.81], [-2.84, 6.65, 22.81], [-4.34, 9.23, 22.81], [-0.05, 6.65, 22.81], [2.94, 6.65, 22.81], [1.44, 9.23, 22.81], [5.73, 6.65, 22.81], [-1.45, 2.5, 1.27], [1.44, 0.85, 3.6], [1.44, 4.18, 6.0], [-1.45, 2.49, 8.4], [1.42, 0.84, 10.67], [2.89, -0.0, 13.17], [-1.45, 2.51, 13.12], [5.78, 0.01, 13.17], [1.44, 2.52, 13.17], [1.44, 4.18, 14.34], [-0.01, 1.68, 14.35], [-1.45, 4.17, 14.34], [2.88, 1.67, 14.35], [0.0, 3.34, 15.57], [4.34, 0.83, 15.58], [2.88, 3.34, 15.58], [1.44, 0.84, 15.57], [1.44, 2.51, 16.85], [-0.0, 0.0, 16.85], [-1.44, 2.51, 16.85], [2.89, 0.0, 16.85], [0.0, 1.67, 18.12], [1.44, 4.18, 18.13], [2.89, 1.67, 18.12], [-1.45, 4.18, 18.12], [-4.34, 7.51, 1.25], [-1.45, 5.84, 3.59], [-1.45, 9.12, 6.11], [-4.18, 7.51, 8.38], [-1.45, 5.93, 10.54], [0.0, 5.01, 13.18], [-4.36, 7.5, 13.15], [2.89, 5.0, 13.17], [-1.44, 7.51, 13.22], [-1.44, 9.18, 14.36], [-2.9, 6.68, 14.35], [-4.34, 9.17, 14.35], [0.01, 6.68, 14.35], [-2.89, 8.35, 15.59], [1.44, 5.84, 15.58], [-0.0, 8.35, 15.59], [-1.44, 5.84, 15.57], [-1.45, 7.51, 16.85], [-2.89, 5.01, 16.85], [-4.34, 7.51, 16.85], [0.0, 5.01, 16.85], [-2.89, 6.68, 18.12], [-1.45, 9.18, 18.13], [-0.0, 6.68, 18.12], [-4.34, 9.18, 18.12], [1.45, 7.51, 1.25], [4.33, 5.85, 3.6], [4.33, 9.18, 6.0], [1.28, 7.51, 8.38], [4.35, 5.85, 10.67], [5.78, 5.01, 13.2], [1.46, 7.5, 13.15], [8.67, 5.01, 13.2], [4.34, 7.52, 13.17], [4.34, 9.18, 14.34], [2.89, 6.68, 14.35], [1.45, 9.17, 14.35], [5.78, 6.69, 14.35], [2.9, 8.35, 15.58], [7.22, 5.84, 15.58], [5.78, 8.35, 15.57], [4.33, 5.84, 15.57], [4.34, 7.51, 16.85], [2.89, 5.01, 16.85], [1.45, 7.51, 16.85], [5.78, 5.01, 16.85], [2.89, 6.68, 18.12], [4.33, 9.18, 18.13], [5.78, 6.68, 18.12], [1.44, 9.18, 18.12], [2.86, 0.02, 1.26], [1.44, 2.49, 1.27], [0.02, 0.02, 1.27], [2.9, 3.33, 3.64], [4.31, 0.81, 3.58], [-0.01, 3.34, 3.63], [-0.02, 1.7, 5.94], [-1.45, 4.17, 6.0], [2.86, 1.68, 6.0], [0.22, 4.8, 8.55], [1.56, 2.52, 8.37], [2.88, 5.0, 8.38], [2.84, 3.36, 10.87], [4.32, 0.79, 10.9], [0.03, 3.38, 10.91], [-0.03, 5.02, 1.26], [-1.45, 7.48, 1.27], [-2.86, 5.02, 1.26], [-0.01, 8.37, 3.6], [1.46, 5.82, 3.58], [-2.88, 8.37, 3.61], [-3.09, 6.73, 5.77], [-4.36, 9.19, 5.95], [0.2, 6.73, 5.76], [-3.12, 10.22, 8.18], [-1.45, 8.54, 9.02], [0.22, 10.22, 8.18], [0.04, 8.37, 11.06], [1.45, 5.8, 10.9], [-2.93, 8.37, 11.06], [5.76, 5.03, 1.27], [4.34, 7.49, 1.27], [2.92, 5.02, 1.26], [5.78, 8.34, 3.63], [7.22, 5.83, 3.65], [2.87, 8.34, 3.64], [2.92, 6.68, 6.0], [1.47, 9.19, 5.95], [5.8, 6.7, 5.94], [2.89, 10.01, 8.38], [4.22, 7.52, 8.37], [5.56, 9.8, 8.54], [5.75, 8.38, 10.91], [7.22, 5.75, 10.91], [2.93, 8.37, 10.87], [-1.45, 6.5, 7.67]]}, "run_times": ["search for forms and paths on the learned potential PET-MAD (157 atoms): 1,931 s on 16 vCPUs (AMD EPYC).", "r²SCAN relaxations of forms, paths and saddles in the DFT code, 9 runs (109 to 157 atoms): 128 to 1,907 s each on 8 vCPUs (AMD EPYC, Intel Xeon).", "search for forms and paths on the learned potential PET-MAD, 6 runs (109 to 157 atoms): 3 to 801 s each on 8 vCPUs (AMD EPYC, Intel Xeon).", "r²SCAN single point, with a search for lower electronic states, in the DFT code, 5 runs (157 atoms): 543 to 1,730 s each on 16 vCPUs (AMD EPYC, Intel Xeon).", "PBEsol stresses of the perfect crystal, for its lattice, in the DFT code (4 atoms): 5 s on 16 vCPUs (AMD EPYC).", "PBEsol single point, with a search for lower electronic states, in the DFT code, 3 runs (157 atoms): 266 to 496 s each on 16 vCPUs (Intel Xeon).", "RPBE stresses of the perfect crystal, for its lattice, in the DFT code (4 atoms): 5 s on 16 vCPUs (AMD EPYC).", "RPBE single point, with a search for lower electronic states, in the DFT code, 3 runs (157 atoms): 315 to 915 s each on 16 vCPUs (AMD EPYC, Intel Xeon).", "r²SCAN single point, with a search for lower electronic states, in the DFT code (156 atoms): 36 s on one H200.", "PBEsol single point, with a search for lower electronic states, in the DFT code (156 atoms): 19 s on one H200.", "RPBE single point, with a search for lower electronic states, in the DFT code (156 atoms): 25 s on one H200.", "r²SCAN single point, with a search for lower electronic states, in the DFT code, 4 runs (108 to 109 atoms): 394 to 553 s each on 8 vCPUs (AMD EPYC, Intel Xeon).", "PBEsol single point, with a search for lower electronic states, in the DFT code, 3 runs (108 to 109 atoms): 115 to 143 s each on 8 vCPUs (AMD EPYC).", "RPBE single point, with a search for lower electronic states, in the DFT code, 3 runs (108 to 109 atoms): 92 to 125 s each on 8 vCPUs (AMD EPYC, Intel Xeon)."]}